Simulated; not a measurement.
{"series": "Paramagnetic pairs with O on a site of C in 4H-SiC, at the charge +2", "what_changes": "its partner (a small v is a vacancy)", "about": "These values are gathered from the members' own records, and the series may have further members that aren't given here. A pair of members is compared in the methods that have both. The methods disagree on it if two put it in opposite orders, each by more than any stated margin, and it's otherwise too close to tell if one is within that margin. Signs are counted likewise. A percentage is null where the mean size is within the margin. Agreement between methods doesn't show that they're right.", "quantities": [{"quantity": "the principal hyperfine coupling of ¹³C, for the shell and along the axis where it's largest in HSE06, in MHz", "methods_and_checks": ["These are calculated by DFT in VASP, in HSE06, a dielectric-dependent PBE0, r²SCAN and PBEsol, all at HSE06's static structure, with no spin–orbit coupling. Even in the hybrids, a small isotropic part can be off by tens of per cent or more for that reason, as each record's tests on radicals show. Each cell has one k-point. For the same spin density a coupling goes as 1/S. Against measured couplings, HSE06's median error in size was 7% for nuclei other than transition-metal guests' own, which passed our check, and 39% for those, which missed it: d³ and d⁵ ions were too small, and the d⁷ and d⁸ ions of Co, Ni and Cu too large."], "members": [{"member": "As_Si, S = 1/2", "note": "on the hexagonal site of C and the quasi-cubic site of Si", "HSE06": 26.8, "DD-PBE0": 25.9, "r²SCAN": 34.9, "PBEsol": 23.9}, {"member": "P_Si, S = 1/2", "note": "on the hexagonal site of C and the quasi-cubic site of Si", "HSE06": 20.2, "DD-PBE0": 19.4, "r²SCAN": 26.0, "PBEsol": 17.6}], "agreement": {"margin": 1.0, "all methods": {"on_each_member's_sign": {"agree": 2, "disagree": 0}, "on_each_pair's_order": {"agree": 1, "disagree": 0}}, "DD-PBE0 against HSE06": {"on_each_member's_sign": {"agree": 2, "disagree": 0}, "on_each_pair's_order": {"agree": 1, "disagree": 0}, "mean_difference": -0.85, "mean_absolute_difference_as_percent_of_the_mean_size": 3.6, "mean_absolute_difference_in_changes_between_members_as_percent_of_their_mean_size": 1.5}, "r²SCAN against HSE06": {"on_each_member's_sign": {"agree": 2, "disagree": 0}, "on_each_pair's_order": {"agree": 1, "disagree": 0}, "mean_difference": 6.95, "mean_absolute_difference_as_percent_of_the_mean_size": 29.6, "mean_absolute_difference_in_changes_between_members_as_percent_of_their_mean_size": 34.8}, "PBEsol against HSE06": {"on_each_member's_sign": {"agree": 2, "disagree": 0}, "on_each_pair's_order": {"agree": 1, "disagree": 0}, "mean_difference": -2.75, "mean_absolute_difference_as_percent_of_the_mean_size": 11.7, "mean_absolute_difference_in_changes_between_members_as_percent_of_their_mean_size": 4.5}}}, {"quantity": "the principal hyperfine coupling of ²⁹Si, for the shell and along the axis where it's largest in HSE06, in MHz", "methods_and_checks": ["These are calculated by DFT in VASP, in HSE06, a dielectric-dependent PBE0, r²SCAN and PBEsol, all at HSE06's static structure, with no spin–orbit coupling. Even in the hybrids, a small isotropic part can be off by tens of per cent or more for that reason, as each record's tests on radicals show. Each cell has one k-point. For the same spin density a coupling goes as 1/S. Against measured couplings, HSE06's median error in size was 7% for nuclei other than transition-metal guests' own, which passed our check, and 39% for those, which missed it: d³ and d⁵ ions were too small, and the d⁷ and d⁸ ions of Co, Ni and Cu too large."], "members": [{"member": "As_Si, S = 1/2", "note": "on the hexagonal site of C and the quasi-cubic site of Si", "HSE06": -36.5, "DD-PBE0": -36.1, "r²SCAN": -37.9}, {"member": "P_Si, S = 1/2", "note": "on the hexagonal site of C and the quasi-cubic site of Si", "HSE06": -47.5, "DD-PBE0": -46.7, "r²SCAN": -49.8, "PBEsol": -44.4}]}]}